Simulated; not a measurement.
{"property": "how strain changes a point defect's energies", "host": "bixbyite In2O3", "formula": "In2O3", "defect": "Ga on a site of In paired with W on a site of In", "symbol": "Ga_In–W_In", "method": "Plane-wave PAW DFT, in a supercell of 160 sites with one k-point away from Γ, Gaussian smearing of 0.01 eV and no symmetry, at 0 K and without vibrations, dispersion or spin–orbit coupling. Each charge starts from its own lowest site, structure and spin, which a search of many sites, rebonded shapes and random moves had found in r²SCAN and HSE06, without strain and with an older build. HSE06 relaxed the atoms to 0.005 eV/Å without strain, and to 0.01 at each strain of the series. DD-r²SCAN and r²SCAN each moved the atoms again, without strain. Each method has its own lattice and elastic constants, and its cutoff's middle is 510 eV in HSE06, 570 eV in DD-r²SCAN and 570 eV in r²SCAN. DD-r²SCAN is a dielectric-dependent global hybrid on r²SCAN, whose 23.2% of exact exchange is the inverse of r²SCAN's optical permittivity. Each relaxed cell was searched for lower electronic states. A strained one starts from the unstrained structure and magnetic order, so another form may come lower under strain. Dipoles come from the stress less the perfect supercell's, averaged over the defect's own symmetry. Charged formation energies have Kumagai and Oba's correction, with r²SCAN's static permittivity and its slope in the strain. Their dipoles take the band edge's own slope, in place of the program's estimated offset.", "known_error": "Against measurements, and as a share of their mean size, HSE06 missed the volumes of 12 dopants in Si, Ge, GaAs and diamond by 20% on average, the pressure shifts of 16 levels in Si, Ge, GaAs and InP by 19%, and the traceless dipoles of 6 defects in Si and diamond by 26%, with every clear sign right. Most of those levels' shifts are largely the band's own. No other host was checked, and so no oxide or nitride.", "definitions": "Strain and stress are positive in tension. The conventional cell's a lies along x and its b in the plane of x and y, and tensors are listed as xx, yy, zz, yz, xz and xy. The elastic dipole is minus the formation energy's slope in the strain, with the atoms' chemical potentials fixed. The relaxation volume is that energy's slope in the pressure, where 1 Å³ is 6.24 meV/GPa. It's the crystal's change of volume at a fixed number of sites. An atom's listed neighbours are only its nearest, and may leave out bonds that are over about a tenth longer. A charged defect's values depend on where its electrons go, and have the Fermi level tied to the valence band's top unless they name the conduction band. Where a strain splits either edge, dipoles and slopes take its mean, while the series takes the highest valence state and the lowest conduction one. Under biaxial strain the crystal is a film on the named plane with a free face, and under uniaxial stress a bar along the named direction with free sides, both by linear elasticity. Slopes are for the printed orientation under each equivalent plane or direction. The series takes at each sign the one that lowers the energy most, as if the defect could turn. The values hold only for the printed form and its copies under the host's symmetry. Any form on an unlike site or along an unlike bond wasn't strained, though it can lie close in energy and have slopes of the other sign.", "notes": ["In HSE06 the correction for the charge's images gives +3 Å³ of the relaxation volume of the charge +3, which is less sure for that."], "host_crystal": {"space_group": "Ia-3", "a_b_c_Å": {"HSE06": [10.139, 10.139, 10.139], "DD-r²SCAN": [10.079, 10.079, 10.079], "r²SCAN": [10.157, 10.157, 10.157]}, "volume_per_atom_Å3": {"HSE06": 13.03, "DD-r²SCAN": 12.8, "r²SCAN": 13.1}, "bulk_modulus_GPa": {"HSE06": 171, "DD-r²SCAN": 186, "r²SCAN": 169}, "elastic_constants_in_HSE06_GPa": {"C11": 260, "C12": 127, "C44": 67}, "band_gap_eV": {"HSE06": 2.64, "DD-r²SCAN": 3.67, "r²SCAN": 1.67}, "gap_under_pressure_meV_per_GPa": {"HSE06": 37.1, "DD-r²SCAN": 35.6, "r²SCAN": 33.7}, "dipole_to_add_per_unit_charge_for_the_conduction_band_in_HSE06_eV": [6.3, 6.3, 6.3, 0.0, 0.0, 0.0]}, "states": [{"charge": 3, "net_spin_μB": 0, "structure_in_HSE06": {"point_group_within_0.1_Å": "1", "in_words": "One Ga has 5 O at 1.89 to 2.06 Å, and lies 0.17 Å from a site of In, which in the perfect crystal has 6 neighbours at a mean 2.19 Å. One W has 4 O at 1.83 to 1.89 Å and 2 O at 2.10 to 2.11 Å, and lies on a site of In, which in the perfect crystal has 6 neighbours at a mean 2.19 Å. The host's other largest moves are O by 0.42 Å, O by 0.36 Å and O by 0.32 Å.", "nearest_atoms_Å": ["Ga -1.30 1.17 0.12", "W 1.30 -1.17 -0.12", "O 0.26 -0.68 1.31", "O 0.46 -2.51 -1.11", "O 2.18 -2.55 0.76", "O -2.24 1.96 -1.31", "O 2.44 -0.55 -1.49", "O -2.48 -0.21 0.88", "O 0.23 2.19 0.88", "O -0.08 0.06 -1.11", "O -2.38 2.43 1.35", "O 2.68 0.01 0.96"]}, "Bader_charges_and_volumes_in_HSE06": "Ga +1.99 e and 8.2 Å³; W +3.19 e and 9.0 Å³; the perfect host's In +1.97 e and 12.1 Å³; the perfect host's O -1.32 e and 13.6 Å³", "elastic_dipole_eV": {"HSE06": [-7.0, -7.3, -8.5, -0.2, 0.1, -0.5], "DD-r²SCAN": [-8.0, -8.2, -9.2, -0.3, 0.0, -0.6], "r²SCAN": [-7.0, -7.1, -8.1, -0.3, 0.2, -0.5]}, "relaxation_volume_Å3": {"HSE06": -7.1, "DD-r²SCAN": -7.3, "r²SCAN": -7.0}, "relaxation_volume_with_the_Fermi_level_at_the_conduction_band_Å3": {"HSE06": 10.7, "DD-r²SCAN": 9.8, "r²SCAN": 9.2}, "slopes_of_the_formation_energy": {"meV_per_%_of_biaxial_strain": {"(0 0 1)": {"HSE06": 61, "DD-r²SCAN": 70, "r²SCAN": 61}, "(0 1 0)": {"HSE06": 84, "DD-r²SCAN": 89, "r²SCAN": 80}, "(1 0 0)": {"HSE06": 88, "DD-r²SCAN": 93, "r²SCAN": 82}}, "meV_per_%_of_strain_under_uniaxial_stress": {"[1 1 0], [1 0 1], [0 1 -1]": {"HSE06": 27, "DD-r²SCAN": 30, "r²SCAN": 25}, "[1 -1 0]": {"HSE06": 14, "DD-r²SCAN": 17, "r²SCAN": 14}, "[1 0 -1]": {"HSE06": 30, "DD-r²SCAN": 31, "r²SCAN": 30}, "[0 1 1]": {"HSE06": 33, "DD-r²SCAN": 36, "r²SCAN": 32}}}}], "agreement_of_the_methods": "Each of the defect's volumes and slopes has 3 methods. Of the 9 that aren't close to zero, they agree on every sign, and their range is a median 12% of the largest size.", "series_in_HSE06": {"hydrostatic_pressure": {"volume_change_%": [-1.5, 0.0, 1.5], "pressure_GPa": [2.66, 0.0, -2.47], "band_gap_eV": [2.734, 2.637, 2.543], "charge_+3": {"change_in_formation_energy_meV": [-114, 0, 101], "the_same_at_the_conduction_band_meV": [175, 0, -182], "mean_distance_from_Ga_to_its_5_nearest_O_Å": [1.983, 1.992, 2.001], "mean_distance_from_W_to_its_4_nearest_O_Å": [1.862, 1.863, 1.863]}}, "biaxial_strain_on_(0 0 1)_unless_another_is_named": {"strain_%": [-2.0, -1.0, 0.0, 1.0, 2.0], "stress_GPa": [-5.54, -2.7, 0.0, 2.56, 4.99], "volume_change_per_unit_strain": 1.02, "band_gap_eV": [2.72, 2.685, 2.637, 2.558, 2.467], "rise_of_the_valence_top_beyond_its_mean_slope_meV": [38, 15, 0, 13, 33], "charge_+3": {"plane": ["(1 0 0)", "(1 0 0)", null, "(0 0 1)", "(0 0 1)"], "change_in_formation_energy_meV": [-82, -46, 0, 84, 167], "the_same_at_the_conduction_band_meV": [165, 97, 0, -154, -345], "mean_distance_from_Ga_to_its_5_nearest_O_Å": [1.978, 1.985, 1.992, 1.998, 2.003], "mean_distance_from_W_to_its_4_nearest_O_Å": [1.854, 1.859, 1.863, 1.86, 1.857]}}, "uniaxial_stress_along_[1 1 0]_unless_another_is_named": {"strain_%": [-1.0, 0.0, 1.0], "stress_GPa": [-1.81, 0.0, 1.74], "volume_change_per_unit_strain": 0.35, "band_gap_eV": [2.654, 2.637, 2.612], "rise_of_the_valence_top_beyond_its_mean_slope_meV": [5, 0, 3], "charge_+3": {"direction": ["[0 1 1]", null, "[1 -1 0]"], "change_in_formation_energy_meV": [-19, 0, 16], "the_same_at_the_conduction_band_meV": [31, 0, -60], "mean_distance_from_Ga_to_its_5_nearest_O_Å": [1.989, 1.992, 1.994], "mean_distance_from_W_to_its_4_nearest_O_Å": [1.861, 1.863, 1.862]}}}, "run_times": ["HSE06 relaxation and search for lower states of the perfect supercell, in the DFT code (160 atoms): 33 s on one H200.", "HSE06 relaxation and search for lower states, in the DFT code (160 atoms): 41 s on one H100.", "HSE06 relaxations and searches for lower states under strain of the perfect supercell, in the DFT code (160 atoms): 53 s on one H100.", "HSE06 relaxations and searches for lower states under strain of the perfect supercell, in the DFT code, 4 runs (160 atoms): 56 to 116 s each on one H200.", "HSE06 relaxations and searches for lower states under strain, in the DFT code (160 atoms): 232 s on one H100.", "DD-r²SCAN relaxation and search for lower states of the perfect supercell, in the DFT code (160 atoms): 50 s on one H100.", "DD-r²SCAN relaxation and search for lower states, in the DFT code (160 atoms): 52 s on one H100.", "r²SCAN relaxation and search for lower states of the perfect supercell, in the DFT code (160 atoms): 91 s on 16 vCPUs (AMD EPYC).", "r²SCAN relaxation and search for lower states, in the DFT code (160 atoms): 260 s on 16 vCPUs (AMD EPYC 9755)."]}